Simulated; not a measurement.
{"formula": "RaTeF", "space_group": "C2/m", "property": "Bader charges", "method": {"name": "r²SCAN+rVV10, with Bader's analysis of the density", "program": "our DFT code", "known_error": "In our tests on over 100 crystals, our DFT code's and VASP's mean charges of an element differed by 0.01 e in the median, and by about 0.3 e at most, in perchlorates, where our DFT code's match a calculation with all the electrons."}, "notes": ["A Bader charge is not an oxidation state: in a salt it's usually smaller, and in an alloy it also counts how the atoms share the space.", "Our own script averages the atoms' charges, and gives any maximum of the density on a bond between two like atoms of a non-metal or metalloid to those atoms.", "The values leave out spin–orbit coupling.", "The remaining notes are on the crystal's structure and ground state.", "Nearly all the compounds of Ra from which the hull is built are copies of like elements' compounds, so a missing competing phase is likelier than usual.", "The gap in r²SCAN+rVV10 is typically 20 to 30% too narrow, by our tests.", "With spin–orbit coupling a gap in r²SCAN+rVV10 is usually too narrow, so it needn't be nearer the real one than the gap without."], "values": {"mean_charges_e": {"Ra": 1.6, "Te": -0.72, "F": -0.88}, "mean_basin_volumes_Å3": {"Ra": 29.5, "Te": 43.9, "F": 15.2}}, "structure": {"cell": {"a": 6.763, "b": 6.829, "c": 7.884, "beta": 103.27}, "sites": [["Ra", "4i", 0.2156, 0, 0.8207], ["Te", "4i", 0.3336, 0, 0.363], ["F", "4g", 0, 0.2358, 0]], "relaxed_in": "r²SCAN+rVV10", "starting_structure": "a guess, made by putting other elements into another crystal's structure, with its cell estimated from like compounds, by learned potentials and a fit to DFT's volumes"}, "ground_state": {"method": "r²SCAN+rVV10", "program": "our DFT code", "energy_above_hull_meV_per_atom": 17, "magnetic_order": "none"}, "run_times": {"this_property": ["Our DFT code, r²SCAN+rVV10 single point with Bader charges (6 atoms, 240 k-points): 39 s on 4 vCPUs (Intel Xeon)."]}}